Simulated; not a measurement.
{"series": "A film of a tetragonal (P4₂/nmc) fluorite-type crystal (100), 8 cation planes thick, at the polar bulk's lattice, between N-ended TiN(111) electrodes", "what_changes": "the film", "about": "These values are gathered from the members' own records, and the series may have further members that aren't given here. A pair of members is compared in the methods that have both. The methods disagree on it if two put it in opposite orders, each by more than any stated margin, and it's otherwise too close to tell if one is within that margin. Signs are counted likewise. A percentage is null where the mean size is within the margin. Agreement between methods doesn't show that they're right.", "quantities": [{"quantity": "the mean of the two faces' electron barriers, with HSE06's band edges, in eV", "methods_and_checks": ["Each is a shorted, periodic stack at 0 K, relaxed in r²SCAN+rVV10 in VASP from one domain, with interfaces that the learned potential PET-MAD proposed. The other methods are single points on that structure. The electrodes are strained onto the film, by amounts and in cells that can differ between members. An alloy is one ordered arrangement. A stack with an electrode of pure Fe, Co or Ni has collinear spin, and any other has no spin, even if it's magnetic. A barrier is the distance from the Fermi level to the film's band edge, extrapolated to its outermost cations along the straight line of the electrostatic potential at its middle's atoms, whose slope is the field. In a polar (001) fluorite that line is fitted with a tail from each face, which falls to 31% a plane, so its field is the one that the middle would have without the faces' distortions. The values with HSE06's edges are r²SCAN+rVV10's, moved by HSE06's shift of the edge in the film's bulk, so for one bulk their changes are r²SCAN+rVV10's own. These ideal interfaces miss our marks against measured ones, which are rough, oxidised and full of defects. Our 52 barriers with HSE06's edges are a mean of 0.6 eV (28%) off, counting three that we couldn't calculate as wholly wrong, and their changes between electrodes 0.47 eV (94%), with 71% of signs right. In GaN the Fermi level always came out too near the valence band, by up to 1.2 eV. In our own tests, HSE06 in the whole stack differed from its edges alone by a mean of 0.15 eV, and by up to 0.7 (25%). An electrode twice as thick moved two stacks' barriers by up to 0.07 eV (3%), and Quantum ESPRESSO matched VASP's PBEsol barriers to a mean of 0.01 eV (under 1%). Faces of nearly the same energy can have very different barriers, and the search can miss a lower one. Between HfO₂, Hf₀.₅Zr₀.₅O₂ and ZrO₂ on one electrode, beyond the usual shift between those films, 30% of the barriers differed by over 0.25 eV (14% of their mean), and the worst by 2.5 eV, which can reverse the change on switching. So such a difference may come from the face that was found, and not from the film or electrode."], "members": [{"member": "HfO₂", "note": "Its cell has 79 Å², with an electrode strained by up to 1%. The film is reconstructed at a face, which can move a barrier by several tenths of an eV. It has doubts on a distorted electrode.", "HSE06's edges on r²SCAN+rVV10's line-up": 2.25}, {"member": "ZrO₂", "note": "Its cell has 80 Å², with an electrode strained by up to 2%. The film is reconstructed at a face, which can move a barrier by several tenths of an eV. It has doubts on a distorted electrode.", "HSE06's edges on r²SCAN+rVV10's line-up": 2.2}]}, {"quantity": "the mean of the two faces' electron barriers, in eV", "methods_and_checks": ["Each is a shorted, periodic stack at 0 K, relaxed in r²SCAN+rVV10 in VASP from one domain, with interfaces that the learned potential PET-MAD proposed. The other methods are single points on that structure. The electrodes are strained onto the film, by amounts and in cells that can differ between members. An alloy is one ordered arrangement. A stack with an electrode of pure Fe, Co or Ni has collinear spin, and any other has no spin, even if it's magnetic. A barrier is the distance from the Fermi level to the film's band edge, extrapolated to its outermost cations along the straight line of the electrostatic potential at its middle's atoms, whose slope is the field. In a polar (001) fluorite that line is fitted with a tail from each face, which falls to 31% a plane, so its field is the one that the middle would have without the faces' distortions. These ideal interfaces miss our marks against measured ones, which are rough, oxidised and full of defects. Our 52 barriers with HSE06's edges are a mean of 0.6 eV (28%) off, counting three that we couldn't calculate as wholly wrong, and their changes between electrodes 0.47 eV (94%), with 71% of signs right. In GaN the Fermi level always came out too near the valence band, by up to 1.2 eV. In our own tests, HSE06 in the whole stack differed from its edges alone by a mean of 0.15 eV, and by up to 0.7 (25%). An electrode twice as thick moved two stacks' barriers by up to 0.07 eV (3%), and Quantum ESPRESSO matched VASP's PBEsol barriers to a mean of 0.01 eV (under 1%). Faces of nearly the same energy can have very different barriers, and the search can miss a lower one. Between HfO₂, Hf₀.₅Zr₀.₅O₂ and ZrO₂ on one electrode, beyond the usual shift between those films, 30% of the barriers differed by over 0.25 eV (14% of their mean), and the worst by 2.5 eV, which can reverse the change on switching. So such a difference may come from the face that was found, and not from the film or electrode."], "members": [{"member": "HfO₂", "note": "Its cell has 79 Å², with an electrode strained by up to 1%. The film is reconstructed at a face, which can move a barrier by several tenths of an eV. It has doubts on a distorted electrode.", "r²SCAN+rVV10": 1.87, "PBEsol": 1.64, "LDA": 1.58, "RPBE": 1.8, "TASK": 2.29}, {"member": "ZrO₂", "note": "Its cell has 80 Å², with an electrode strained by up to 2%. The film is reconstructed at a face, which can move a barrier by several tenths of an eV. It has doubts on a distorted electrode.", "r²SCAN+rVV10": 1.78, "PBEsol": 1.56, "LDA": 1.54, "RPBE": 1.59, "TASK": 2.06}], "agreement": {"margin": 0.05, "all methods": {"on_each_member's_sign": {"agree": 2, "disagree": 0}, "on_each_pair's_order": {"agree": 0, "disagree": 0, "too_close_to_tell": 1}}, "PBEsol against r²SCAN+rVV10": {"on_each_member's_sign": {"agree": 2, "disagree": 0}, "on_each_pair's_order": {"agree": 1, "disagree": 0}, "mean_difference": -0.225, "mean_absolute_difference_as_percent_of_the_mean_size": 12.3, "mean_absolute_difference_in_changes_between_members_as_percent_of_their_mean_size": 11.1}, "LDA against r²SCAN+rVV10": {"on_each_member's_sign": {"agree": 2, "disagree": 0}, "on_each_pair's_order": {"agree": 0, "disagree": 0, "too_close_to_tell": 1}, "mean_difference": -0.265, "mean_absolute_difference_as_percent_of_the_mean_size": 14.5, "mean_absolute_difference_in_changes_between_members_as_percent_of_their_mean_size": 55.6}, "RPBE against r²SCAN+rVV10": {"on_each_member's_sign": {"agree": 2, "disagree": 0}, "on_each_pair's_order": {"agree": 1, "disagree": 0}, "mean_difference": -0.13, "mean_absolute_difference_as_percent_of_the_mean_size": 7.1, "mean_absolute_difference_in_changes_between_members_as_percent_of_their_mean_size": 133.3}, "TASK against r²SCAN+rVV10": {"on_each_member's_sign": {"agree": 2, "disagree": 0}, "on_each_pair's_order": {"agree": 1, "disagree": 0}, "mean_difference": 0.35, "mean_absolute_difference_as_percent_of_the_mean_size": 19.2, "mean_absolute_difference_in_changes_between_members_as_percent_of_their_mean_size": 155.6}}}, {"quantity": "the energy over the polar capacitor's, in meV per formula unit", "methods_and_checks": ["Each is a shorted, periodic stack at 0 K, relaxed in r²SCAN+rVV10 in VASP from one domain, with interfaces that the learned potential PET-MAD proposed. The other methods are single points on that structure. The electrodes are strained onto the film, by amounts and in cells that can differ between members. An alloy is one ordered arrangement. A stack with an electrode of pure Fe, Co or Ni has collinear spin, and any other has no spin, even if it's magnetic. These energies have no measured values to be checked against. Faces of nearly the same energy can have very different barriers, and the search can miss a lower one. Between HfO₂, Hf₀.₅Zr₀.₅O₂ and ZrO₂ on one electrode, beyond the usual shift between those films, 30% of the barriers differed by over 0.25 eV (14% of their mean), and the worst by 2.5 eV, which can reverse the change on switching. So such a difference may come from the face that was found, and not from the film or electrode."], "members": [{"member": "HfO₂", "note": "Its cell has 79 Å², with an electrode strained by up to 1%. The film is reconstructed at a face, which can move a barrier by several tenths of an eV. It has doubts on a distorted electrode.", "r²SCAN+rVV10": 135.88, "PBEsol": 112.85, "LDA": 155.43, "RPBE": -6.72}, {"member": "ZrO₂", "note": "Its cell has 80 Å², with an electrode strained by up to 2%. The film is reconstructed at a face, which can move a barrier by several tenths of an eV. It has doubts on a distorted electrode.", "r²SCAN+rVV10": 105.84, "PBEsol": 86.54, "LDA": 133.95, "RPBE": -45.76}], "agreement": {"margin": 3.0, "all methods": {"on_each_member's_sign": {"agree": 0, "disagree": 2}, "on_each_pair's_order": {"agree": 1, "disagree": 0}}, "PBEsol against r²SCAN+rVV10": {"on_each_member's_sign": {"agree": 2, "disagree": 0}, "on_each_pair's_order": {"agree": 1, "disagree": 0}, "mean_difference": -21.2, "mean_absolute_difference_as_percent_of_the_mean_size": 17.5, "mean_absolute_difference_in_changes_between_members_as_percent_of_their_mean_size": 12.4}, "LDA against r²SCAN+rVV10": {"on_each_member's_sign": {"agree": 2, "disagree": 0}, "on_each_pair's_order": {"agree": 1, "disagree": 0}, "mean_difference": 23.8, "mean_absolute_difference_as_percent_of_the_mean_size": 19.7, "mean_absolute_difference_in_changes_between_members_as_percent_of_their_mean_size": 28.5}, "RPBE against r²SCAN+rVV10": {"on_each_member's_sign": {"agree": 0, "disagree": 2}, "on_each_pair's_order": {"agree": 1, "disagree": 0}, "mean_difference": -147.0, "mean_absolute_difference_as_percent_of_the_mean_size": 121.7, "mean_absolute_difference_in_changes_between_members_as_percent_of_their_mean_size": 30.0}}}]}